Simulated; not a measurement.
{"material": "I-42d ZnSnSb₂(110) on P-4m2 CdZnTe₂(100) [zincblende (110)]", "family": "junctions of semiconductors and insulators", "design": {"substrate": "CdZnTe2", "film": "ZnSnSb2", "fit": 1}, "method": "One abrupt interface between two stoichiometric slabs in vacuum, at 0 K, with the film strained to the substrate. Indices are on the axes of each space group's standard setting. Each crystal was relaxed beforehand in r²SCAN+rVV10 in VASP. The learned potential PET-MAD ranked its faces and endings, and with D3 chose the arrangement, and but for magnetic metals and some other magnets set the film's thinning and inner displacements and each slab's far face, which DFT holds as they are. r²SCAN+rVV10 in our DFT code (PAW, 480 eV, dipole correction) relaxed up to 6 Å on each side of the interface, and the same atoms of each slab alone, for up to three pairs of endings. The values are those of the pair with the highest work of separation less the cost of its two cuts, which is the potential's less what the bare slabs gain in DFT. Band edges are those of the unstrained bulk crystals in HSE06, plus any spin–orbit shift from r²SCAN in VASP, lined up by the atoms' potentials in each slab's middle, and followed to the interface along any field there.", "check_against_measurements": {"summary": "The valence offsets were compared with published measurements on 103 pairs, whatever face was measured, and the conduction offsets on 40, many of them derived from measured gaps. They were 0.91 and 0.93 eV off (root mean square). Half of the valence offsets were within 0.38 eV, but 19 missed by over 1 eV, and the worst by 3.9 eV. Sorted afterwards, those with a face that is said to be made neutral by a partly filled plane, or with a warning of a field, did no better than predicting no change, and those with a gap of over 6 eV were about 1.2 eV off. The work and the dipole are unchecked. About a fifth of the library was added after this comparison: most of its magnets, ordered alloys and semimetals, every crystal of over 24 atoms, and those with Pr, Nd or a noble gas.", "properties": {"valence offset": {"bar": "missed, with a mean error in a change of 0.92 eV, against a bar of 0.35 and 1.76 for predicting no change", "least_change_taken_as_resolved": "0.95 eV"}, "conduction offset": {"bar": "missed, with a mean error in a change of 0.70 eV, against a bar of 0.35 and 1.42 for predicting no change", "least_change_taken_as_resolved": "0.95 eV"}}}, "known_limit": "Our DFT code often warns that a k-mesh, which is shifted off Γ, lacks the crystal's symmetry. For 107 bulk crystals with that warning, the HSE06 gaps were within 0.1 eV of VASP's. Its effect on the slabs is untested.", "warnings": ["Under this face, CdZnTe₂'s ordered cell has planes with unlike shares of Cd and Zn, where a random alloy's are alike. So its bare levels and the values belong to this ordering and ending, and needn't be the alloy's.", "CdZnTe₂ is a small ordered cell, which stands for a crystal whose mixed atoms are usually disordered. Its gap and band edges may differ from a random one's by a few tenths of an eV.", "Nothing tests how far the two crystals would react in time, or whether this interface could be grown. Other faces, endings or oxygen contents can give very different values."], "caution": "Some of these results are doubtful; see the notes after them.", "substrate": {"formula": "CdZnTe2", "space_group": "P-4m2", "lattice_lengths_A": [4.431, 4.431, 6.381], "face": "(100)", "cells_in_the_ending": 1, "outer_planes_before_relaxing": "ZnTe, CdTe at 2.2 Å", "on_the_relaxed_bare_face": "each element's outermost atom lies at a depth of 0.0 Å for Te, 0.8 Å for Zn and 2.3 Å for Cd", "hse06_gap_eV": 1.53, "r2scan_rvv10_gap_without_spin_orbit_coupling_eV": 1.36, "spin_orbit_coupling_included": true, "bare_ionisation_energy_eV": 5.42, "bare_electron_affinity_eV": 3.89}, "film": {"formula": "ZnSnSb2", "space_group": "I-42d", "lattice_lengths_A": [6.287, 6.287, 12.616], "face": "(110)", "cells_in_the_ending": 1, "outer_planes_before_relaxing": "ZnSnSb₂, ZnSnSb₂ at 2.3 Å", "on_the_relaxed_bare_face": "each element's outermost atom lies at a depth of 0.0 Å for Sb, 0.8 Å for Sn and 0.8 Å for Zn", "note": "The lattice lengths are the unstrained crystal's, and the bare levels the strained film's.", "hse06_gap_eV": 0.36, "r2scan_rvv10_gap_without_spin_orbit_coupling_eV": 0.23, "spin_orbit_coupling_included": true, "bare_ionisation_energy_eV": 4.62, "bare_electron_affinity_eV": 4.26}, "fit": "1 cell of ZnSnSb₂(110) on 2 of CdZnTe₂(100), with [1-11] along [011], in 56.5 Å² and 80 atoms; the film is strained by +1.1% and −0.3% in the plane and −0.3% along its normal", "values": {"valence_offset_eV": 0.75, "conduction_offset_eV": -0.42, "work_of_separation_J_per_m2": 0.99, "shortest_distance_across_A": 2.59, "interface_dipole_eV": -0.05, "alignment": "straddling (type I), with the lower conduction edge in ZnSnSb₂ and the higher valence edge in ZnSnSb₂"}, "standard_errors": {"work_of_separation_J_per_m2": 0.01, "valence_offset_eV": 0.02, "conduction_offset_eV": 0.02, "interface_dipole_eV": 0.03, "shortest_distance_across_A": 0.03}, "definitions": {"valence_offset_eV": "The film's valence edge less the substrate's.", "conduction_offset_eV": "The film's conduction edge less the substrate's.", "work_of_separation_J_per_m2": "The energy to part the interface into two relaxed slabs, with the film still strained.", "shortest_distance_across_A": "The shortest distance between an atom of the substrate and one of the film.", "interface_dipole_eV": "How far joining raises the film's levels against the substrate's, from where a common vacuum level puts them.", "standard_errors": "Rough allowances for tied endings, a field in a slab, charge in r²SCAN's bands or a semimetal's gap on the k-mesh. They aren't statistical, and leave out the method's own error."}, "search": ["the learned potential PET-MAD, with D3's dispersion, relaxed 32 placings of 2 pairs of endings, and has a work of separation of 1.02 J/m² for this one", "CdZnTe₂ ends, before relaxing and in one cell of its face, in ZnTe, CdTe at 2.2 Å", "ZnSnSb₂ ends, before relaxing and in one cell of its face, in ZnSnSb₂, ZnSnSb₂ at 2.3 Å", "CdZnTe₂'s indices are on its ordered cell's axes, and its (100) is the (110) face of its parent zincblende"], "other_endings": ["in the same DFT with CdZnTe₂ ending in CdTe, ZnTe at 2.2 Å, which ranks 0.02 J/m² behind: valence offset +0.70 eV, conduction offset −0.46 eV, dipole +0.00 eV and work of separation 0.97 J/m², with a bare ionisation energy of 5.32 eV for CdZnTe₂ and Zn–Te nearest across (its joined cell's furthest atom, of Cd, moved 0.19 Å)", "another pair of endings ties with the first, in this ranking or in the potential's alone, so its values could have come first"], "bonding": "shortest distance across 2.59 Å (Sb–Zn, the film's atom first); contacts within 1.17 times their covalent radii and 0.7 Å of both atoms' shortest: Sb–Zn 3.5 per nm² at 2.59–2.63 Å, Zn–Te 1.8 per nm² at 2.66 Å, Sn–Te 1.8 per nm² at 2.85 Å", "structure": {"cell_A": [[4.431, 6.381, 0.0], [-4.431, 6.381, 0.0], [0.0, 0.0, 56.0]], "symbols": "Cd Te Zn Te Cd Te Zn Te Cd Te Zn Te Cd Te Zn Te Cd Te Zn Te Cd Te Zn Te Cd Te Zn Te Cd Te Zn Te Cd Te Zn Te Cd Te Zn Te Sb Zn Sn Sb Sb Zn Sn Sb Sb Zn Sn Sb Sb Zn Sn Sb Sb Zn Sn Sb Sb Zn Sn Sb Sb Zn Sn Sb Sb Zn Sn Sb Sb Zn Sn Sb Sb Zn Sn Sb", "substrate_atoms": 40, "positions_from_the_learned_potential_A": [[-0.0, 12.3, 7.54], [2.21, 4.46, 6.82], [2.21, 3.23, 9.12], [-0.0, 1.75, 9.18], [0.0, 0.0, 11.39], [2.22, 4.65, 11.39], [2.22, 3.19, 13.6], [-0.0, 1.73, 13.6], [0.0, 0.0, 15.82], [2.22, 4.65, 15.82], [2.22, 3.19, 18.03], [-0.0, 1.73, 18.03], [0.0, 0.0, 20.25], [2.22, 4.65, 20.25], [-2.21, 9.56, 22.44], [0.0, 1.72, 22.47], [-4.41, 6.36, 24.67], [2.22, 4.65, 24.65], [-2.14, 9.63, 26.89], [0.01, 1.78, 26.89], [-0.0, 5.92, 7.54], [-2.22, 4.46, 6.82], [-2.22, 3.23, 9.12], [-0.0, 8.13, 9.18], [0.0, 6.38, 11.39], [-2.22, 4.65, 11.39], [2.22, 9.57, 13.6], [0.0, 8.11, 13.6], [0.0, 6.38, 15.82], [-2.22, 4.65, 15.82], [2.22, 9.57, 18.03], [0.0, 8.11, 18.03], [0.0, 6.38, 20.25], [-2.22, 4.65, 20.25], [2.21, 9.56, 22.44], [0.0, 8.1, 22.47], [0.01, 6.4, 24.71], [-2.19, 4.65, 24.64], [-2.27, 3.31, 26.92], [0.02, 8.11, 26.94], [-0.08, 1.58, 49.15], [2.14, 9.25, 48.38], [-2.16, 9.29, 48.4], [0.07, 7.89, 49.18], [-2.07, 4.95, 46.81], [-0.0, 6.63, 46.85], [0.01, 0.13, 46.72], [2.07, 4.98, 46.55], [-0.11, 8.11, 44.63], [2.23, 3.33, 44.5], [-2.2, 3.33, 44.5], [0.13, 1.74, 44.38], [2.35, 4.93, 42.4], [0.01, 0.14, 42.28], [0.01, 6.52, 42.28], [-2.32, 4.93, 42.16], [-0.11, 1.74, 40.18], [-2.2, 3.33, 40.06], [2.23, 3.33, 40.06], [0.13, 8.12, 39.95], [-2.09, 4.93, 37.97], [0.01, 6.52, 37.85], [0.01, 0.14, 37.85], [2.11, 4.93, 37.73], [-0.11, 8.12, 35.75], [2.23, 3.33, 35.63], [-2.2, 3.33, 35.63], [0.13, 1.74, 35.51], [2.35, 4.93, 33.55], [0.02, 0.13, 33.44], [0.01, 6.52, 33.43], [-2.32, 4.92, 33.31], [-0.12, 1.75, 31.37], [-2.2, 3.38, 31.17], [2.23, 3.32, 31.23], [0.15, 8.13, 31.12], [-2.06, 4.84, 29.02], [-0.06, 6.5, 29.06], [-4.37, 6.41, 29.14], [2.09, 4.93, 28.91]], "relaxed_positions_A": [[-0.0, 12.3, 7.54], [2.21, 4.46, 6.82], [2.21, 3.23, 9.12], [-0.0, 1.75, 9.18], [0.0, 0.0, 11.39], [2.22, 4.65, 11.39], [2.22, 3.19, 13.6], [0.0, 1.73, 13.6], [0.0, 0.0, 15.82], [2.22, 4.65, 15.82], [2.22, 3.19, 18.03], [0.0, 1.73, 18.03], [0.0, 0.0, 20.25], [2.22, 4.65, 20.25], [-2.21, 9.56, 22.45], [0.0, 1.72, 22.47], [-4.42, 6.36, 24.68], [2.21, 4.65, 24.64], [-2.13, 9.63, 26.9], [0.0, 1.78, 26.89], [-0.0, 5.92, 7.54], [-2.22, 4.46, 6.82], [-2.22, 3.23, 9.12], [-0.0, 8.13, 9.18], [0.0, 6.38, 11.39], [-2.22, 4.65, 11.39], [2.22, 9.57, 13.6], [0.0, 8.11, 13.6], [0.0, 6.38, 15.82], [-2.22, 4.65, 15.82], [2.22, 9.57, 18.03], [0.0, 8.11, 18.03], [0.0, 6.38, 20.25], [-2.22, 4.65, 20.25], [2.21, 9.56, 22.44], [0.0, 8.09, 22.47], [0.0, 6.4, 24.71], [-2.2, 4.65, 24.63], [-2.29, 3.31, 26.92], [0.02, 8.09, 26.95], [-0.08, 1.59, 49.16], [2.14, 9.26, 48.4], [-2.15, 9.29, 48.41], [0.07, 7.89, 49.2], [-2.07, 4.95, 46.83], [0.0, 6.63, 46.86], [0.01, 0.13, 46.73], [2.07, 4.98, 46.57], [-0.1, 8.11, 44.65], [2.23, 3.33, 44.51], [-2.2, 3.33, 44.51], [0.13, 1.74, 44.39], [2.35, 4.93, 42.41], [0.01, 0.14, 42.3], [0.01, 6.52, 42.3], [-2.32, 4.93, 42.18], [-0.11, 1.74, 40.2], [-2.2, 3.33, 40.08], [2.23, 3.33, 40.08], [0.13, 8.12, 39.96], [-2.08, 4.93, 37.98], [0.01, 6.52, 37.86], [0.01, 0.14, 37.86], [2.11, 4.93, 37.74], [-0.11, 8.12, 35.77], [2.23, 3.33, 35.65], [-2.2, 3.33, 35.65], [0.13, 1.74, 35.53], [2.34, 4.93, 33.56], [0.02, 0.13, 33.45], [0.01, 6.53, 33.44], [-2.31, 4.92, 33.31], [-0.12, 1.75, 31.38], [-2.2, 3.38, 31.18], [2.23, 3.33, 31.23], [0.14, 8.13, 31.12], [-2.07, 4.83, 29.02], [-0.07, 6.5, 29.08], [-4.36, 6.42, 29.15], [2.1, 4.94, 28.91]], "largest_force_eV_per_A": 0.013}, "notes_on_the_results": {"warnings": ["r²SCAN all but closes ZnSnSb₂'s gap, so its edges are less sure."]}, "run_times": ["structure search with the learned potential PET-MAD and D3 (80 atoms): 164 s on 16 vCPUs (AMD EPYC).", "r²SCAN+rVV10 potentials and edges of a bulk crystal in our DFT code, 2 runs (4 to 8 atoms): 5 to 10 s each on 16 vCPUs (AMD EPYC).", "HSE06 band edges of a bulk crystal in our DFT code, 2 runs (4 to 8 atoms): 8 to 34 s each on 16 vCPUs (AMD EPYC, Intel Xeon).", "r²SCAN+rVV10 relaxation of a slab in our DFT code, 5 runs (40 to 80 atoms): 40 to 320 s each on 16 vCPUs (Intel Xeon).", "r²SCAN+rVV10 single point of a slab in our DFT code, 5 runs (40 to 80 atoms): 51 to 182 s each on 16 vCPUs (AMD EPYC, Intel Xeon)."]}